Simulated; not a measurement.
{"series": "Grain boundaries in TiB2 (AlB2 type): symmetric tilt about [0001]", "what_changes": "the tilt angle, which is 0° on (11-20)", "about": "These values are gathered from the members' own records, and the series may have further members that aren't given here. A pair of members is compared in the methods that have both. The methods disagree on it if two put it in opposite orders, each by more than any stated margin, and it's otherwise too close to tell if one is within that margin. Signs are counted likewise. A percentage is null where the mean size is within the margin. Agreement between methods doesn't show that they're right.", "quantities": [{"quantity": "the boundary's energy, in J/m²", "methods_and_checks": ["DFT at 0 K in the DFT code, on the lowest form that a search with potentials found, but for any that was set aside. r²SCAN relaxed it, and PBEsol and RPBE are single points, scaled to their own bulk volumes. The boundary has the crystal's own composition. The parted faces keep the boundary's repeat, with no larger reconstruction, and may keep part of the boundary. A larger repeat or a further search may find a weaker cut. Our energies of conducting compounds' boundaries have no lab check, as we found no usable measurement."], "members": [{"member": "21.8°, Σ7 (21-30)[0001] symmetric tilt boundary", "r²SCAN": 2.799, "PBEsol": 2.83, "RPBE": 2.606}, {"member": "32.2°, Σ13 (31-40)[0001] symmetric tilt boundary", "r²SCAN": 2.847, "PBEsol": 2.896, "RPBE": 2.651}], "agreement": {"margin": 0.02, "all methods": {"on_each_member's_sign": {"agree": 2, "disagree": 0}, "on_each_pair's_order": {"agree": 1, "disagree": 0}}, "PBEsol against r²SCAN": {"on_each_member's_sign": {"agree": 2, "disagree": 0}, "on_each_pair's_order": {"agree": 1, "disagree": 0}, "mean_difference": 0.04, "mean_absolute_difference_as_percent_of_the_mean_size": 1.4, "mean_absolute_difference_in_changes_between_members_as_percent_of_their_mean_size": 37.5}, "RPBE against r²SCAN": {"on_each_member's_sign": {"agree": 2, "disagree": 0}, "on_each_pair's_order": {"agree": 1, "disagree": 0}, "mean_difference": -0.195, "mean_absolute_difference_as_percent_of_the_mean_size": 6.9, "mean_absolute_difference_in_changes_between_members_as_percent_of_their_mean_size": 6.3}}}, {"quantity": "the work of separation, in J/m²", "methods_and_checks": ["DFT at 0 K in the DFT code, on the lowest form that a search with potentials found, but for any that was set aside. r²SCAN relaxed it, and PBEsol and RPBE are single points, scaled to their own bulk volumes. The boundary has the crystal's own composition. The parted faces keep the boundary's repeat, with no larger reconstruction, and may keep part of the boundary. A larger repeat or a further search may find a weaker cut. Our energies of conducting compounds' boundaries have no lab check, as we found no usable measurement."], "members": [{"member": "21.8°, Σ7 (21-30)[0001] symmetric tilt boundary", "r²SCAN": 5.8, "PBEsol": 6.31, "RPBE": 5.15}, {"member": "32.2°, Σ13 (31-40)[0001] symmetric tilt boundary", "r²SCAN": 5.81, "PBEsol": 6.3, "RPBE": 5.15}], "agreement": {"margin": 0.04, "all methods": {"on_each_member's_sign": {"agree": 2, "disagree": 0}, "on_each_pair's_order": {"agree": 0, "disagree": 0, "too_close_to_tell": 1}}, "PBEsol against r²SCAN": {"on_each_member's_sign": {"agree": 2, "disagree": 0}, "on_each_pair's_order": {"agree": 0, "disagree": 0, "too_close_to_tell": 1}, "mean_difference": 0.5, "mean_absolute_difference_as_percent_of_the_mean_size": 8.6, "mean_absolute_difference_in_changes_between_members_as_percent_of_their_mean_size": null}, "RPBE against r²SCAN": {"on_each_member's_sign": {"agree": 2, "disagree": 0}, "on_each_pair's_order": {"agree": 0, "disagree": 0, "too_close_to_tell": 1}, "mean_difference": -0.655, "mean_absolute_difference_as_percent_of_the_mean_size": 11.3, "mean_absolute_difference_in_changes_between_members_as_percent_of_their_mean_size": null}}}, {"quantity": "the excess volume, in Å³/Å²", "methods_and_checks": ["DFT at 0 K in the DFT code, on the lowest form that a search with potentials found, but for any that was set aside. r²SCAN relaxed it, and PBEsol and RPBE are single points, scaled to their own bulk volumes. The boundary has the crystal's own composition. The parted faces keep the boundary's repeat, with no larger reconstruction, and may keep part of the boundary. A larger repeat or a further search may find a weaker cut. Our energies of conducting compounds' boundaries have no lab check, as we found no usable measurement."], "members": [{"member": "21.8°, Σ7 (21-30)[0001] symmetric tilt boundary", "r²SCAN": 0.09}, {"member": "32.2°, Σ13 (31-40)[0001] symmetric tilt boundary", "r²SCAN": 0.11}]}]}